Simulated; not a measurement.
{"subject": "Diffusion of Sc along the coincidence interface of Rh(111) with Ti-terminated TiN(111)", "series": ["Solutes and the host's own atoms diffusing along the coincidence interface of Rh(111) with Ti-terminated TiN(111), in which the moving element changes", "Diffusion of Sc along interfaces of Rh (fcc), in which the liner or cap changes"], "method": "Plane-wave PAW r²SCAN, at a cutoff of 510 eV, with no spin–orbit coupling, zero-point energy, tunnelling or entropy. The periodic cell has 187 sites and one defect, 10.7 Å from its images. Its size is fixed, as are the atoms at its second interface, 13.2 Å away through the Rh and 9.4 Å on the other side. The perfect crystal's cell has 108 sites, and meshes that are about as dense. A learned potential proposed the defect's forms and the hops between them, some of several atoms at once, from 4.5 Å into the Rh, where heights are negative, to 1.0 Å beyond the interface. The guest wasn't tried on the sites of the TiN or inside that, where it may lie lower. An optimiser of ours then relaxed on r²SCAN's forces the forms that might be lowest, and the forms and saddles of the lowest routes, aiming at 0.03 eV/Å, on 4 k-points and with a Gaussian smearing of 0.25 eV. Those runs had no spin. It passed by those of the host's hops that the potential, corrected by the case's DFT results, put about 0.3 eV or more under their route's top. Hops in which atoms pass from site to site in a ring round the cell were left out. Each relaxed hop was traced from end to end, in steps that move no atom by more than about 1 Å, so a short one may have no points but its ends and its top. No frequencies were calculated. Each energy is a single point on 25 k-points, with a search for lower electronic states, extrapolated from a smearing of 0.15 eV. There the program solves a few k-points and interpolates to the rest, and the search's trials take a coarser mesh. The other methods are such single points on r²SCAN's deciding structures, on 25 k-points, scaled to their own volume of Rh: PBEsol (480 eV, lengths × 0.9943) and RPBE (480 eV, lengths × 1.0142). Lengths, charges and moments are r²SCAN's. A route is a chain of hops that carries Sc on without end, at least partly along the named direction, and its migration barrier is its highest point over that defect's lowest form. A guest and its vacancy or extra atom travel together, within about half the cell's width, so routes on which they part are left out. Each activation energy counts from the lowest state in its own cell, so where the interface binds the mover it can have a higher one than the crystal and still carry more. An activation energy adds the cost of forming that defect from the lowest state of Sc in the same cell, with the host's atoms taken from or given to the perfect crystal.", "known_errors": "In random cases without a gap, a second search, twice as hard and on another potential, changed the easiest direction's value by 0.03 eV on average (2% of the mean value), and by over 0.1 eV in 4 of 32, and the other direction's by 0.02 eV on average (1% of the mean value), and by over 0.1 eV in 3 of 32. In tests, mostly of metals' grain boundaries, a new search in a cell of about twice the area changed the easiest direction's value by 0.15 eV on average (8% of the mean value), and by over 0.1 eV in 7 of 12, and the other direction's by 0.13 eV on average (6% of the mean value), and by over 0.1 eV in 3 of 11. One ordered boundary or interface at 0 K isn't a real one, which is more disordered and has many routes.", "lab_check": "This sort missed its lab check, of activation energies along wires' interfaces. Differences between liners or caps were off by 0.39 eV, or 128% of their measured size. Real liners and caps are often amorphous, and ours are crystals.", "clean_interface": {"method": "r²SCAN", "surface_cells_of_wire_and_partner": [16, 13], "angle_between_their_shortest_lattice_vectors_deg": 13.9, "wire_strain_percent": 0, "partner_principal_strains_percent": [-0.4, -0.4], "wire_thickness_A": 13.2, "partner_thickness_A": 9.4, "wire_atoms_in_a_full_layer": 16, "wire_atoms_added_at_the_interface": 0, "wires_outer_layers": [{"atoms": 16, "spacing_from_the_partners_first_layer_A": 2.15}], "pairs_across_the_interface": {"Rh-N": {"shortest_A": 3.32}, "Rh-Ti": {"shortest_A": 2.34, "within_3.62_A": {"pairs_per_nm2": 54.0, "mean_A": 2.91}}}, "work_of_separation_J_m2": 5.56, "work_of_parting_one_layer_within_the_wire_J_m2": 3.4, "found_by": "learned potentials' searches over translations and the number of the wire's atoms, with the lowest forms relaxed in r²SCAN. The orientation and termination were chosen, and the interface was kept sharp."}, "doubts": ["Some of these results are doubtful; see the notes after them."], "in_the_perfect_crystal": [{"defect": "Sc on a site", "searched": {"PET-MAD": {"starts": 5, "forms": 1}, "r²SCAN": {"forms": 1}}, "forms": [{"form": "A", "Sc": {"neighbours_A": {"Rh": [2.71, 2.71, 2.71, 2.71, 2.71, 2.71, 2.71, 2.71, 2.71, 2.71, 2.71, 2.71]}, "next_atom_beyond_those_A": 3.78, "Voronoi_volume_A3": 14.1, "from_the_nearest_Rh_site_A": 0.0, "Bader_charge_e": 1.57}, "over_the_lowest_form_eV": {"r²SCAN": 0.0}}], "lowest_form_over_the_lowest_state_of_Sc_here_eV": {"r²SCAN": 0.0, "PBEsol": 0.0, "RPBE": 0.0}}, {"defect": "Sc in place of Rh, with one Rh vacancy", "searched": {"PET-MAD": {"starts": 20, "forms": 4, "paths": 8}, "r²SCAN": {"forms": 3, "paths": 2}}, "forms": [{"form": "A", "Sc": {"neighbours_A": {"Rh": [2.69, 2.69, 2.69, 2.69, 2.71, 2.71, 2.73, 2.73, 2.73, 2.73, 2.73, 2.78]}, "next_atom_beyond_those_A": 3.75, "Voronoi_volume_A3": 14.2, "from_the_nearest_Rh_site_A": 0.05, "Bader_charge_e": 1.58}, "emptiest_Rh_site_before_it_was_emptied": {"neighbours_A": {"Rh": [2.69, 2.69, 2.69, 2.69, 2.69, 2.69, 2.69, 2.69, 2.69, 2.69, 2.69, 2.69]}, "next_atom_beyond_those_A": 3.8, "Voronoi_volume_A3": 13.7}, "nearest_atom_to_that_site_now_A": 2.59, "Sc_to_that_A": 5.32, "over_the_lowest_form_eV": {"r²SCAN": 0.0}}, {"form": "B", "Sc": {"neighbours_A": {"Rh": [2.65, 2.65, 2.65, 2.65, 2.71, 2.71, 2.79, 2.79, 2.79, 2.79, 2.87]}, "next_atom_beyond_those_A": 3.61, "Voronoi_volume_A3": 15.7, "from_the_nearest_Rh_site_A": 0.19, "Bader_charge_e": 1.59}, "emptiest_Rh_site_before_it_was_emptied": {"neighbours_A": {"Rh": [2.69, 2.69, 2.69, 2.69, 2.69, 2.69, 2.69, 2.69, 2.69, 2.69, 2.69, 2.69]}, "next_atom_beyond_those_A": 3.8, "Voronoi_volume_A3": 13.7}, "nearest_atom_to_that_site_now_A": 2.5, "Sc_to_that_A": 2.5, "over_the_lowest_form_eV": {"r²SCAN": 0.03}}, {"form": "C", "Sc": {"neighbours_A": {"Rh": [2.7, 2.7, 2.71, 2.71, 2.71, 2.71, 2.72, 2.72, 2.72, 2.72, 2.73, 2.73]}, "next_atom_beyond_those_A": 3.78, "Voronoi_volume_A3": 14.1, "from_the_nearest_Rh_site_A": 0.01, "Bader_charge_e": 1.57}, "emptiest_Rh_site_before_it_was_emptied": {"neighbours_A": {"Rh": [2.69, 2.69, 2.69, 2.69, 2.69, 2.69, 2.69, 2.69, 2.69, 2.69, 2.69, 2.69]}, "next_atom_beyond_those_A": 3.8, "Voronoi_volume_A3": 13.7}, "nearest_atom_to_that_site_now_A": 2.63, "Sc_to_that_A": 4.65, "over_the_lowest_form_eV": {"r²SCAN": 0.16}}], "lowest_form_over_the_lowest_state_of_Sc_here_eV": {"r²SCAN": 1.68, "PBEsol": 1.92, "RPBE": 1.59}, "main_hops": [{"hop": 1, "between_forms": ["B", "B"], "atoms_that_move_A": [["Sc", 2.3]], "Sc_at_the_top": {"neighbours_A": {"Rh": [2.47, 2.47, 2.47, 2.47]}, "next_atom_beyond_those_A": 2.96, "Voronoi_volume_A3": 17.5, "Bader_charge_e": 1.59}, "top_over_its_two_ends_eV": {"r²SCAN": [0.71, 0.71]}, "top_over_the_lowest_form_eV": {"r²SCAN": 0.74}}, {"hop": 2, "between_forms": ["B", "C"], "atoms_that_move_A": [["Rh", 2.59]], "Rh_at_the_top": {"neighbours_A": {"Rh": [2.46, 2.46, 2.47, 2.48]}, "next_atom_beyond_those_A": 2.86, "Voronoi_volume_A3": 17.2, "Bader_charge_e": 0.03}, "top_over_its_two_ends_eV": {"r²SCAN": [1.8, 1.66]}, "top_over_the_lowest_form_eV": {"r²SCAN": 1.83}}], "lowest_route_in_any_direction": {"hops_in_a_repeat": 7, "repeat_A": 2.69, "highest_hop": 2, "migration_barrier_eV": {"r²SCAN": 1.83, "PBEsol": 1.93, "RPBE": 1.66}}}, {"defect": "Sc as an interstitial, or on a site beside an interstitial Rh atom", "not_calculated": "The learned potential put this defect's forms, and any routes that it found, over 1 eV above another's."}], "at_the_interface": [{"defect": "Sc on a site", "searched": {"PET-MAD": {"starts": 28, "forms": 12}, "r²SCAN": {"forms": 6}}, "forms": [{"form": "A", "Sc": {"height_A": -3.24, "neighbours_A": {"Rh": [2.69, 2.7, 2.7, 2.7, 2.71, 2.73, 2.73, 2.74, 2.76, 2.76, 2.77, 2.79]}, "next_atom_beyond_those_A": 3.73, "Voronoi_volume_A3": 14.4, "from_the_nearest_Rh_site_A": 0.08, "Bader_charge_e": 1.58}, "over_the_lowest_form_eV": {"r²SCAN": 0.0}}, {"form": "B", "Sc": {"height_A": -3.25, "neighbours_A": {"Rh": [2.69, 2.71, 2.71, 2.71, 2.75, 2.75, 2.75, 2.75, 2.76, 2.76, 2.77, 2.8]}, "next_atom_beyond_those_A": 3.73, "Voronoi_volume_A3": 14.6, "from_the_nearest_Rh_site_A": 0.06, "Bader_charge_e": 1.58}, "over_the_lowest_form_eV": {"r²SCAN": 0.05}}, {"form": "C", "Sc": {"height_A": -3.28, "neighbours_A": {"Rh": [2.65, 2.68, 2.71, 2.71, 2.72, 2.73, 2.74, 2.75, 2.75, 2.75, 2.76, 2.82]}, "next_atom_beyond_those_A": 3.76, "Voronoi_volume_A3": 14.4, "from_the_nearest_Rh_site_A": 0.07, "Bader_charge_e": 1.57}, "over_the_lowest_form_eV": {"r²SCAN": 0.09}}], "lowest_form_over_the_lowest_state_of_Sc_here_eV": {"r²SCAN": 0.0, "PBEsol": 0.0, "RPBE": 0.0}}, {"defect": "Sc in place of Rh, with one Rh vacancy", "searched": {"PET-MAD": {"starts": 292, "forms": 273, "paths": 597}, "r²SCAN": {"forms": 42, "paths": 20, "further_tops_looked_at": 31}}, "forms": [{"form": "A", "Sc": {"height_A": -3.07, "neighbours_A": {"Rh": [2.64, 2.65, 2.65, 2.73, 2.74, 2.74, 2.78, 2.83, 2.86, 2.86, 2.92]}, "next_atom_beyond_those_A": 3.54, "Voronoi_volume_A3": 16.2, "from_the_nearest_Rh_site_A": 0.34, "Bader_charge_e": 1.6}, "emptiest_Rh_site_before_it_was_emptied": {"height_A": -1.18, "neighbours_A": {"Ti": [2.34], "Rh": [2.65, 2.65, 2.65, 2.66, 2.68, 2.69, 2.7, 2.71, 2.73]}, "next_atom_beyond_those_A": 3.4, "Voronoi_volume_A3": 14.0}, "nearest_atom_to_that_site_now_A": 2.14, "Sc_to_that_A": 2.32, "over_the_lowest_form_eV": {"r²SCAN": 0.0}}, {"form": "B", "Sc": {"height_A": -3.25, "neighbours_A": {"Rh": [2.68, 2.71, 2.71, 2.72, 2.73, 2.73, 2.76, 2.76, 2.76, 2.76, 2.77, 2.78]}, "next_atom_beyond_those_A": 3.75, "Voronoi_volume_A3": 14.5, "from_the_nearest_Rh_site_A": 0.08, "Bader_charge_e": 1.59}, "emptiest_Rh_site_before_it_was_emptied": {"height_A": -3.35, "neighbours_A": {"Rh": [2.65, 2.65, 2.66, 2.68, 2.68, 2.68, 2.69, 2.7, 2.71, 2.71, 2.76, 2.79]}, "next_atom_beyond_those_A": 3.76, "Voronoi_volume_A3": 13.9}, "nearest_atom_to_that_site_now_A": 2.46, "Sc_to_that_A": 5.35, "over_the_lowest_form_eV": {"r²SCAN": 0.0}}, {"form": "C", "Sc": {"height_A": -3.25, "neighbours_A": {"Rh": [2.7, 2.7, 2.7, 2.71, 2.72, 2.73, 2.74, 2.76, 2.76, 2.76, 2.77, 2.79]}, "next_atom_beyond_those_A": 3.72, "Voronoi_volume_A3": 14.5, "from_the_nearest_Rh_site_A": 0.08, "Bader_charge_e": 1.59}, "emptiest_Rh_site_before_it_was_emptied": {"height_A": -3.34, "neighbours_A": {"Rh": [2.66, 2.67, 2.67, 2.68, 2.69, 2.69, 2.69, 2.7, 2.71, 2.72, 2.73, 2.74]}, "next_atom_beyond_those_A": 3.73, "Voronoi_volume_A3": 13.9}, "nearest_atom_to_that_site_now_A": 2.51, "Sc_to_that_A": 5.32, "over_the_lowest_form_eV": {"r²SCAN": 0.07}}, {"form": "D", "Sc": {"height_A": -3.29, "neighbours_A": {"Rh": [2.65, 2.66, 2.68, 2.69, 2.73, 2.75, 2.78, 2.79, 2.79, 2.85, 2.88]}, "next_atom_beyond_those_A": 3.41, "Voronoi_volume_A3": 15.9, "from_the_nearest_Rh_site_A": 0.25, "Bader_charge_e": 1.59}, "emptiest_Rh_site_before_it_was_emptied": {"height_A": -3.35, "neighbours_A": {"Rh": [2.65, 2.65, 2.66, 2.68, 2.68, 2.68, 2.69, 2.7, 2.71, 2.71, 2.76, 2.79]}, "next_atom_beyond_those_A": 3.76, "Voronoi_volume_A3": 13.9}, "nearest_atom_to_that_site_now_A": 2.47, "Sc_to_that_A": 2.47, "over_the_lowest_form_eV": {"r²SCAN": 0.24}}, {"form": "E", "Sc": {"height_A": -3.32, "neighbours_A": {"Rh": [2.64, 2.65, 2.67, 2.67, 2.7, 2.74, 2.79, 2.79, 2.81, 2.85, 2.88]}, "next_atom_beyond_those_A": 3.51, "Voronoi_volume_A3": 15.8, "from_the_nearest_Rh_site_A": 0.18, "Bader_charge_e": 1.59}, "emptiest_Rh_site_before_it_was_emptied": {"height_A": -3.34, "neighbours_A": {"Rh": [2.66, 2.67, 2.67, 2.68, 2.69, 2.69, 2.69, 2.7, 2.71, 2.72, 2.73, 2.74]}, "next_atom_beyond_those_A": 3.73, "Voronoi_volume_A3": 13.9}, "nearest_atom_to_that_site_now_A": 2.41, "Sc_to_that_A": 2.55, "over_the_lowest_form_eV": {"r²SCAN": 0.31}}, {"form": "F", "Sc": {"height_A": -3.12, "neighbours_A": {"Rh": [2.58, 2.63, 2.67, 2.67, 2.72, 2.77, 2.79, 2.83, 2.84, 2.84, 2.91]}, "next_atom_beyond_those_A": 3.56, "Voronoi_volume_A3": 16.0, "from_the_nearest_Rh_site_A": 0.27, "Bader_charge_e": 1.59}, "emptiest_Rh_site_before_it_was_emptied": {"height_A": -1.05, "neighbours_A": {"Ti": [2.47, 2.77], "Rh": [2.62, 2.68, 2.69, 2.72, 2.72, 2.74, 2.74, 2.76, 2.79]}, "next_atom_beyond_those_A": 3.15, "Voronoi_volume_A3": 14.2}, "nearest_atom_to_that_site_now_A": 2.38, "Sc_to_that_A": 2.49, "over_the_lowest_form_eV": {"r²SCAN": 0.67}}, {"form": "G", "Sc": {"height_A": -3.26, "neighbours_A": {"Rh": [2.68, 2.68, 2.71, 2.71, 2.73, 2.74, 2.74, 2.74, 2.75, 2.75, 2.77, 2.83]}, "next_atom_beyond_those_A": 3.72, "Voronoi_volume_A3": 14.4, "from_the_nearest_Rh_site_A": 0.13, "Bader_charge_e": 1.57}, "emptiest_Rh_site_before_it_was_emptied": {"height_A": -1.06, "neighbours_A": {"Ti": [2.47, 2.78], "Rh": [2.62, 2.66, 2.68, 2.71, 2.72, 2.73, 2.74, 2.77, 2.8]}, "next_atom_beyond_those_A": 3.13, "Voronoi_volume_A3": 14.2}, "nearest_atom_to_that_site_now_A": 2.38, "Sc_to_that_A": 4.75, "over_the_lowest_form_eV": {"r²SCAN": 0.8}}], "lowest_form_over_the_lowest_state_of_Sc_here_eV": {"r²SCAN": 1.3, "PBEsol": 1.38, "RPBE": 1.22}, "main_hops": [{"hop": 1, "between_forms": ["D", "E"], "atoms_that_move_A": [["Sc", 2.3]], "Sc_at_the_top": {"height_A": -3.35, "neighbours_A": {"Rh": [2.47, 2.47, 2.54, 2.55, 2.85, 2.9, 2.92, 2.95]}, "next_atom_beyond_those_A": 3.49, "Voronoi_volume_A3": 17.5, "Bader_charge_e": 1.59}, "top_over_its_two_ends_eV": {"r²SCAN": [0.66, 0.59]}, "top_over_the_lowest_form_eV": {"r²SCAN": 0.9}}, {"hop": 2, "between_forms": ["one that isn't listed", "one that isn't listed"], "atoms_that_move_A": [["Rh", 2.62]], "Rh_at_the_top": {"height_A": -3.37, "neighbours_A": {"Rh": [2.45, 2.46, 2.53, 2.58, 2.82, 2.85, 2.93]}, "next_atom_beyond_those_A": 3.16, "Voronoi_volume_A3": 17.5, "Bader_charge_e": -0.02}, "top_over_the_lowest_form_eV": {"r²SCAN": 1.76}}, {"hop": 3, "between_forms": ["one that isn't listed", "one that isn't listed"], "atoms_that_move_A": [["Rh", 2.68]], "Rh_at_the_top": {"height_A": -3.31, "neighbours_A": {"Rh": [2.45, 2.48, 2.49, 2.56, 2.72, 2.87, 2.88, 2.93]}, "next_atom_beyond_those_A": 3.47, "Voronoi_volume_A3": 17.2, "Bader_charge_e": 0.04}, "top_over_the_lowest_form_eV": {"r²SCAN": 1.8}}, {"hop": 4, "between_forms": ["one that isn't listed", "one that isn't listed"], "atoms_that_move_A": [["Rh", 2.59]], "Rh_at_the_top": {"height_A": -3.24, "neighbours_A": {"Rh": [2.47, 2.48, 2.5, 2.54]}, "next_atom_beyond_those_A": 2.89, "Voronoi_volume_A3": 17.5, "Bader_charge_e": -0.02}, "top_over_the_lowest_form_eV": {"r²SCAN": 1.82}}, {"hop": 5, "between_forms": ["F", "G"], "atoms_that_move_A": [["Rh", 2.71]], "Rh_at_the_top": {"height_A": -0.87, "neighbours_A": {"Ti": [2.4, 2.49], "Rh": [2.47, 2.54, 2.65]}, "next_atom_beyond_those_A": 3.09, "Voronoi_volume_A3": 17.1, "Bader_charge_e": -0.71}, "top_over_its_two_ends_eV": {"r²SCAN": [1.17, 1.05]}, "top_over_the_lowest_form_eV": {"r²SCAN": 1.84}}], "lowest_route_along_[-101]": {"hops_in_a_repeat": 37, "repeat_A": {"[-101]": 5.38, "[1-21]": 9.31}, "highest_hop": 5, "migration_barrier_eV": {"r²SCAN": 1.84, "PBEsol": 2.08, "RPBE": 1.69}}, "lowest_route_along_[1-21]": {"hops_in_a_repeat": 37, "repeat_A": {"[-101]": 5.38, "[1-21]": 9.31}, "highest_hop": 5, "migration_barrier_eV": {"r²SCAN": 1.84, "PBEsol": 2.08, "RPBE": 1.69}}}, {"defect": "Sc as an interstitial, or on a site beside an interstitial Rh atom", "not_calculated": "The learned potential put this defect's forms, and any routes that it found, over 1 eV above another's."}], "result": {"in the perfect crystal": {"carried_in_r²SCAN_by": "Sc in place of Rh, with one Rh vacancy", "activation_energy_eV": {"r²SCAN": 3.51, "PBEsol": 3.85, "RPBE": 3.25}}, "along [-101]": {"carried_in_r²SCAN_by": "Sc in place of Rh, with one Rh vacancy", "activation_energy_eV": {"r²SCAN": 3.14, "PBEsol": 3.45, "RPBE": 2.92}}, "along [1-21]": {"carried_in_r²SCAN_by": "Sc in place of Rh, with one Rh vacancy", "activation_energy_eV": {"r²SCAN": 3.14, "PBEsol": 3.45, "RPBE": 2.92}}, "segregation_energy_eV_negative_if_bound": {"r²SCAN": 0.0, "PBEsol": -0.06, "RPBE": -0.05}, "easiest_top_over_the_lowest_state_in_the_perfect_crystal_eV": {"r²SCAN": 3.14, "PBEsol": 3.39, "RPBE": 2.87}, "easiest_direction_less_the_perfect_crystal_eV": {"r²SCAN": -0.37, "PBEsol": -0.4, "RPBE": -0.33}, "agreement": "The methods agree on the sign. In r²SCAN, PBEsol and RPBE the activation energy is lower along the interface. They span 0.07 eV, or 18% of the largest.", "with_the_segregation_energy_counted": {"about": "That difference plus the segregation energy is the change in the activation energy of the flux of Sc, while it's dilute and in equilibrium with the perfect crystal. A strongly bound one soon fills its sites, and then gains less.", "easiest_direction_less_the_perfect_crystal_eV": {"r²SCAN": -0.37, "PBEsol": -0.46, "RPBE": -0.38}, "agreement": "The methods agree on the sign. In r²SCAN, PBEsol and RPBE that flux has a lower activation energy along the interface. They span 0.09 eV, or 20% of the largest."}, "log10_rates": {"about": "The common logarithm of (kT/h) exp(−E/kT), per second, with that activation energy as E. The prefactor is assumed, and entropies and correlation are left out, so it may be off by a few powers of ten.", "at_100_C": {"easiest direction": {"r²SCAN": -29.5, "PBEsol": -33.7, "RPBE": -26.5, "spread": 7.2}, "perfect crystal": {"r²SCAN": -34.5, "PBEsol": -39.1, "RPBE": -31.0, "spread": 8.1}}, "at_400_C": {"easiest direction": {"r²SCAN": -10.4, "PBEsol": -12.7, "RPBE": -8.7, "spread": 4.0}, "perfect crystal": {"r²SCAN": -13.1, "PBEsol": -15.7, "RPBE": -11.2, "spread": 4.5}}}}, "structures": {"of": "Sc in place of Rh, with one Rh vacancy, at the interface, relaxed in r²SCAN", "cell_A": [[10.7495, 0.0, 0.0], [-5.3747, 9.3093, 0.0], [5.3747, -3.1031, 22.6404]], "interface_at_z_A": 11.32, "symbols": "N N N N N N N N N N N N N Ti Ti Ti Ti Ti Ti Ti Ti Ti Ti Ti Ti Ti Rh Rh Rh Rh Rh Rh Rh Rh Rh Rh Rh Rh Rh Rh Rh Rh Ti Ti Ti Ti Ti Ti Ti Ti Ti Ti Ti Ti Ti N N N N N N N N N N N N N Ti Ti Ti Ti Ti Ti Ti Ti Ti Ti Ti Ti Ti N N N N N N N N N N N N N Ti Ti Ti Ti Ti Ti Ti Ti Ti Ti Ti Ti Ti Rh Rh Rh Rh Rh Rh Rh Rh Rh Rh Rh Rh Rh Rh Rh Rh Rh Rh Rh Rh Rh Rh Rh Rh Rh Rh Rh Rh Rh Rh Rh Rh Rh Rh Rh Rh Rh Rh Rh Rh Rh Rh Rh Rh Rh Rh Rh Rh Rh Rh Rh Rh Rh Rh Rh Rh Rh Rh Rh Rh Rh Rh Rh Rh Rh Rh Rh Rh Rh Rh Rh Rh Rh Rh Rh Rh Rh Rh Sc", "lowest_form_A": [[9.93, 3.37, 18.46], [12.0, 1.18, 18.49], [2.04, 4.05, 18.47], [14.06, -0.97, 18.46], [4.16, 1.89, 18.52], [4.92, 4.77, 18.52], [-0.01, 6.21, 18.44], [6.21, -0.24, 18.47], [7.03, 2.67, 18.52], [7.85, 5.52, 18.47], [8.24, -2.38, 18.46], [9.1, 0.5, 18.49], [11.13, -1.67, 18.49], [8.7, 2.19, 19.66], [10.74, 0.0, 19.64], [11.54, 2.84, 19.67], [12.8, -2.11, 19.67], [2.91, 0.68, 19.66], [3.64, 3.53, 19.66], [9.51, 5.06, 19.66], [4.99, -1.45, 19.66], [5.87, 1.4, 19.66], [6.59, 4.39, 19.66], [1.61, 5.72, 19.66], [7.88, -0.72, 19.67], [4.5, 6.45, 19.66], [-0.01, 6.21, 21.76], [3.95, -0.75, 21.79], [2.63, 1.65, 21.8], [1.39, 3.95, 21.79], [2.73, 6.26, 21.79], [6.63, -0.76, 21.79], [5.28, 1.58, 21.92], [4.09, 3.95, 21.92], [5.47, 6.21, 21.8], [9.43, -0.79, 21.76], [8.0, 1.46, 21.8], [6.73, 3.8, 21.92], [8.09, 6.13, 21.79], [12.08, -0.73, 21.76], [10.71, 1.54, 21.76], [9.42, 3.81, 21.79], [7.4, 7.12, 12.4], [9.48, 4.91, 12.4], [4.86, -1.43, 12.39], [0.86, 2.84, 12.43], [1.68, 5.75, 12.2], [7.79, -0.69, 12.38], [2.85, 0.71, 12.4], [3.74, 3.61, 12.42], [4.55, 6.47, 12.37], [10.73, -0.01, 12.42], [5.74, 1.45, 12.41], [6.6, 4.26, 12.41], [8.66, 2.1, 12.39], [-1.68, 6.63, 13.54], [0.42, 4.53, 13.51], [1.2, 7.38, 13.5], [2.5, 2.37, 13.6], [3.27, 5.27, 13.54], [9.46, -1.18, 13.55], [4.52, 0.23, 13.58], [5.36, 3.1, 13.63], [6.16, 5.94, 13.59], [12.38, -0.5, 13.57], [7.41, 0.96, 13.59], [8.24, 3.78, 13.6], [10.33, 1.66, 13.58], [7.83, 5.48, 14.78], [9.91, 3.33, 14.78], [-0.01, 6.19, 14.72], [11.99, 1.17, 14.8], [2.05, 4.07, 14.75], [2.86, 6.92, 14.73], [3.28, -0.97, 14.78], [4.13, 1.9, 14.79], [4.93, 4.77, 14.78], [11.13, -1.68, 14.79], [6.18, -0.24, 14.76], [7.01, 2.62, 14.79], [9.07, 0.48, 14.79], [9.5, 5.01, 16.01], [11.58, 2.86, 16.02], [1.64, 5.73, 16.0], [2.89, 0.7, 16.04], [3.7, 3.58, 16.04], [4.51, 6.44, 16.02], [4.95, -1.44, 16.01], [5.78, 1.42, 16.04], [6.59, 4.3, 16.04], [12.79, -2.16, 16.02], [7.84, -0.72, 16.02], [8.68, 2.15, 16.04], [10.73, -0.0, 16.03], [8.26, 3.83, 17.29], [10.34, 1.68, 17.27], [0.41, 4.54, 17.27], [12.39, -0.49, 17.27], [2.47, 2.38, 17.28], [3.29, 5.25, 17.28], [9.09, 6.68, 17.27], [4.55, 0.23, 17.29], [5.36, 3.11, 17.32], [6.18, 5.97, 17.28], [6.6, -1.9, 17.26], [7.44, 0.97, 17.28], [9.49, -1.19, 17.26], [-4.02, 8.59, 1.43], [-0.02, 1.56, 1.43], [-1.38, 3.89, 1.45], [-2.68, 6.27, 1.44], [-1.32, 8.59, 1.45], [2.68, 1.58, 1.41], [1.31, 3.88, 1.45], [0.01, 6.23, 1.48], [1.39, 8.53, 1.44], [5.4, 1.57, 1.41], [4.03, 3.88, 1.41], [2.72, 6.2, 1.45], [4.06, 8.54, 1.43], [8.08, 1.55, 1.41], [6.72, 3.91, 1.41], [5.39, 6.24, 1.42], [-2.66, 7.81, 3.63], [1.36, 0.81, 3.61], [0.01, 3.13, 3.63], [-1.35, 5.47, 3.62], [0.03, 7.8, 3.63], [4.05, 0.82, 3.62], [2.7, 3.14, 3.62], [1.36, 5.45, 3.63], [2.72, 7.78, 3.62], [6.74, 0.81, 3.62], [5.39, 3.13, 3.61], [4.07, 5.46, 3.6], [5.4, 7.79, 3.63], [9.42, 0.8, 3.62], [8.07, 3.13, 3.62], [6.74, 5.46, 3.62], [-1.32, 7.03, 5.8], [2.71, 0.05, 5.81], [1.37, 2.38, 5.84], [0.03, 4.69, 5.81], [1.38, 7.01, 5.8], [5.41, 0.05, 5.81], [4.05, 2.37, 5.82], [2.71, 4.68, 5.82], [4.07, 7.02, 5.8], [8.11, 0.05, 5.81], [6.75, 2.38, 5.82], [5.39, 4.7, 5.81], [6.74, 7.03, 5.82], [10.79, 0.06, 5.82], [9.44, 2.38, 5.83], [8.08, 4.71, 5.81], [0.03, 6.31, 7.94], [4.1, -0.7, 8.0], [2.75, 1.58, 8.01], [2.73, 6.27, 7.96], [6.8, -0.72, 7.98], [5.42, 1.61, 8.01], [4.08, 3.89, 8.0], [5.39, 6.23, 8.02], [9.46, -0.73, 8.02], [8.1, 1.63, 8.01], [6.73, 3.94, 8.01], [8.09, 6.28, 8.0], [12.14, -0.71, 8.02], [10.77, 1.61, 8.02], [9.38, 3.96, 8.0], [0.19, 7.75, 10.16], [4.16, 0.78, 10.28], [2.67, 3.07, 10.35], [3.96, 5.39, 10.23], [2.78, 7.7, 10.22], [6.83, 0.81, 10.27], [5.39, 3.14, 10.32], [6.75, 5.53, 10.28], [5.44, 7.8, 10.3], [9.44, 0.76, 10.31], [8.06, 3.24, 10.28], [-1.23, 5.55, 10.16], [-2.58, 7.87, 10.27], [1.34, 0.84, 10.3], [-0.12, 3.1, 10.35], [1.36, 4.03, 8.25]], "top_of_the_easiest_route_A": [[9.93, 3.37, 18.46], [12.0, 1.18, 18.49], [2.04, 4.05, 18.47], [14.06, -0.97, 18.46], [4.16, 1.89, 18.52], [4.92, 4.77, 18.52], [-0.01, 6.21, 18.44], [6.21, -0.24, 18.47], [7.03, 2.67, 18.52], [7.85, 5.52, 18.47], [8.24, -2.38, 18.46], [9.1, 0.5, 18.49], [11.13, -1.67, 18.49], [8.7, 2.19, 19.66], [10.74, 0.0, 19.64], [11.54, 2.84, 19.67], [12.8, -2.11, 19.67], [2.91, 0.68, 19.66], [3.64, 3.53, 19.66], [9.51, 5.06, 19.66], [4.99, -1.45, 19.66], [5.87, 1.4, 19.66], [6.59, 4.39, 19.66], [1.61, 5.72, 19.66], [7.88, -0.72, 19.67], [4.5, 6.45, 19.66], [-0.01, 6.21, 21.76], [3.95, -0.75, 21.79], [2.63, 1.65, 21.8], [1.39, 3.95, 21.79], [2.73, 6.26, 21.79], [6.63, -0.76, 21.79], [5.28, 1.58, 21.92], [4.09, 3.95, 21.92], [5.47, 6.21, 21.8], [9.43, -0.79, 21.76], [8.0, 1.46, 21.8], [6.73, 3.8, 21.92], [8.09, 6.13, 21.79], [12.08, -0.73, 21.76], [10.71, 1.54, 21.76], [9.42, 3.81, 21.79], [7.44, 7.12, 12.37], [9.56, 4.93, 12.4], [4.92, -1.44, 12.4], [0.92, 2.87, 12.36], [1.76, 5.78, 12.45], [7.86, -0.67, 12.4], [2.88, 0.7, 12.34], [3.75, 3.62, 12.38], [4.59, 6.47, 12.38], [10.76, 0.0, 12.41], [5.78, 1.49, 12.35], [6.64, 4.27, 12.42], [8.71, 2.13, 12.41], [-1.65, 6.65, 13.54], [0.47, 4.54, 13.57], [1.23, 7.43, 13.56], [2.52, 2.38, 13.6], [3.34, 5.27, 13.62], [9.5, -1.17, 13.57], [4.55, 0.25, 13.51], [5.37, 3.12, 13.6], [6.2, 5.96, 13.59], [12.4, -0.5, 13.56], [7.43, 0.99, 13.58], [8.29, 3.81, 13.59], [10.38, 1.69, 13.56], [7.86, 5.49, 14.77], [9.95, 3.34, 14.78], [0.01, 6.21, 14.76], [12.0, 1.19, 14.78], [2.08, 4.06, 14.78], [2.9, 6.95, 14.79], [3.3, -0.96, 14.76], [4.14, 1.91, 14.77], [4.96, 4.78, 14.79], [11.16, -1.68, 14.78], [6.19, -0.21, 14.76], [7.04, 2.64, 14.79], [9.1, 0.5, 14.79], [9.51, 5.02, 16.02], [11.59, 2.86, 16.02], [1.66, 5.74, 16.02], [2.9, 0.71, 16.02], [3.73, 3.58, 16.04], [4.54, 6.45, 16.04], [4.96, -1.43, 16.01], [5.79, 1.44, 16.04], [6.61, 4.3, 16.05], [12.81, -2.15, 16.02], [7.85, -0.69, 16.02], [8.69, 2.16, 16.03], [10.75, 0.01, 16.02], [8.27, 3.84, 17.28], [10.34, 1.68, 17.27], [0.42, 4.54, 17.28], [12.4, -0.49, 17.26], [2.48, 2.37, 17.28], [3.3, 5.25, 17.29], [9.09, 6.68, 17.27], [4.55, 0.24, 17.28], [5.37, 3.1, 17.31], [6.18, 5.98, 17.28], [6.61, -1.9, 17.27], [7.45, 0.97, 17.28], [9.5, -1.18, 17.27], [-4.06, 8.56, 1.42], [-0.05, 1.55, 1.42], [-1.41, 3.87, 1.44], [-2.7, 6.25, 1.44], [-1.35, 8.57, 1.44], [2.64, 1.56, 1.41], [1.28, 3.86, 1.45], [-0.02, 6.21, 1.48], [1.36, 8.51, 1.44], [5.37, 1.55, 1.41], [4.0, 3.86, 1.4], [2.69, 6.18, 1.45], [4.03, 8.52, 1.42], [8.04, 1.54, 1.41], [6.69, 3.9, 1.41], [5.36, 6.22, 1.41], [-2.72, 7.77, 3.62], [1.3, 0.78, 3.59], [-0.05, 3.1, 3.63], [-1.39, 5.44, 3.61], [-0.02, 7.77, 3.63], [4.0, 0.79, 3.61], [2.64, 3.1, 3.62], [1.31, 5.42, 3.63], [2.67, 7.75, 3.62], [6.68, 0.78, 3.62], [5.33, 3.1, 3.61], [4.02, 5.43, 3.6], [5.34, 7.76, 3.62], [9.36, 0.78, 3.62], [8.01, 3.1, 3.62], [6.68, 5.43, 3.61], [-1.39, 6.99, 5.79], [2.64, -0.0, 5.78], [1.29, 2.33, 5.81], [-0.04, 4.64, 5.82], [1.31, 6.97, 5.81], [5.34, 0.01, 5.81], [3.97, 2.32, 5.82], [2.64, 4.64, 5.82], [3.98, 6.97, 5.81], [8.03, 0.01, 5.81], [6.66, 2.33, 5.82], [5.32, 4.66, 5.8], [6.66, 6.99, 5.8], [10.7, 0.0, 5.8], [9.36, 2.34, 5.82], [8.02, 4.67, 5.79], [-0.07, 6.22, 7.95], [4.01, -0.77, 7.98], [2.64, 1.49, 7.96], [2.63, 6.17, 7.99], [6.69, -0.77, 7.98], [5.29, 1.55, 8.08], [4.04, 3.83, 7.99], [5.3, 6.18, 8.01], [9.35, -0.81, 8.02], [7.98, 1.58, 8.02], [6.67, 3.91, 7.98], [7.98, 6.24, 7.96], [12.04, -0.77, 8.01], [10.63, 1.54, 8.0], [9.3, 3.92, 7.99], [1.13, 5.39, 10.28], [-0.01, 7.79, 10.12], [3.26, 2.14, 10.45], [3.83, 5.28, 10.29], [2.64, 7.65, 10.27], [6.67, 0.75, 10.26], [5.47, 3.23, 10.26], [6.64, 5.56, 10.27], [5.31, 7.78, 10.3], [9.26, 0.74, 10.33], [7.98, 3.19, 10.3], [-1.46, 5.58, 10.16], [-2.66, 8.06, 10.28], [1.1, 0.8, 10.21], [-0.24, 3.09, 10.32], [1.37, 3.79, 8.21]]}, "notes_on_the_results": {"doubts": ["For Sc in place of Rh, with one Rh vacancy, at the interface: the host can rebuild around it into a structure that is 0.62 eV lower in r²SCAN, at the relaxations' settings. That was set aside, so its forms here are only metastable, and a route through rebuilt ones might have a lower top."]}, "run_times": ["search for forms and paths on the learned potential PET-MAD, 21 runs (107 to 187 atoms): 2 to 2,622 s each on 8 vCPUs (AMD EPYC, Intel Xeon).", "search for forms and paths on the learned potential PET-MAD, 2 runs (186 to 188 atoms): 5,095 to 12,118 s each on 16 vCPUs (AMD EPYC, Intel Xeon).", "force constants on the learned potential PET-MAD, from which DFT's optimiser starts, 23 runs (186 to 187 atoms): 59 to 413 s each on 8 vCPUs (AMD EPYC, Intel Xeon).", "r²SCAN relaxations of forms, paths and saddles in the DFT code, 29 runs (186 to 187 atoms): 13 to 201 s each on one H100.", "r²SCAN single point, with a search for lower electronic states, in the DFT code, 22 runs (107 to 187 atoms): 38 to 91 s each on one H100.", "PBEsol stresses of the perfect crystal, for its lattice, in the DFT code (1 atoms): 6 s on 16 vCPUs (AMD EPYC).", "PBEsol single point, with a search for lower electronic states, in the DFT code, 10 runs (107 to 187 atoms): 22 to 48 s each on one H100.", "RPBE stresses of the perfect crystal, for its lattice, in the DFT code (1 atoms): 5 s on 16 vCPUs (AMD EPYC).", "RPBE single point, with a search for lower electronic states, in the DFT code, 11 runs (107 to 187 atoms): 23 to 75 s each on one H100.", "r²SCAN single point, with a search for lower electronic states, in the DFT code (187 atoms): 116 s on one H200.", "PBEsol single point, with a search for lower electronic states, in the DFT code, 2 runs (108 to 187 atoms): 21 to 75 s each on one H200.", "r²SCAN relaxations of forms, paths and saddles in the DFT code, 6 runs (107 to 108 atoms): 313 to 598 s each on 8 vCPUs (AMD EPYC 9755).", "RPBE single point, with a search for lower electronic states, in the DFT code (108 atoms): 22 s on one H200."]}